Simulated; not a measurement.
{"reaction": "BBr3 + Al(CH3)3 → BBr2CH3 + Al(CH3)2Br", "what": "Exchange of ligands in the gas: Br on B changes places with CH3 on the Al of Al(CH3)3.", "about": "One reaction of two uncharged molecules in the gas. The first is a precursor for atomic layer or chemical vapour deposition, a fragment of one or the product of its earlier exchanges, and the other a co-reactant, etchant, by-product or radical that it may meet. Such reactions run where doses overlap, and are only analogues of those on a surface. The reaction was listed by rule, so the same pair may react faster in another way, and its molecules may never have been made. Each is taken as a monomer, though some, such as BH3 and many of Al's, dimerise. Formulas show which atoms are joined, and no multiple bonds.", "method": {"program": "PySCF 2.15.1, in Gaussian basis sets with density fitting. Elements beyond Kr have scalar-relativistic core potentials, and lighter ones no relativity.", "search": "The learned potential OrbMol-v2 searched each molecule's shapes, conformers and spins. It sought the path from random guesses with the bonds half made, and by drawing the free molecules together, and followed each saddle down on both sides. Isomers of one complex are taken to interconvert freely.", "structures": "The lowest few forms of each molecule and the lowest path's saddles were relaxed in ωB97X-D3(BJ), in def2-TZVP with def2-SVP on C and H. So were that path's intermediates, and the reactants' complex and the deepest one where the potential binds them by over 34 kJ/mol, in one whole spin. That functional also gave the harmonic vibrations (by finite differences), the dipoles, the Mayer bond orders and the Hirshfeld charges, whose free atoms are spherical, spin-restricted Hartree–Fock ones.", "energies": "Single points on those structures in def2-TZVPD, with no counterpoise correction. ωB97M-V is the main method, and each molecule has the spin that is lowest in it. Open shells are unrestricted, and so is a singlet saddle, pair's complex or molecule with a partly filled d shell, where ωB97X-D3(BJ) finds that lower. Those states were tested for stability only in that functional, from which the others start. The d⁰ molecules of Cr, Ru and Os were tested too, unless a doubt says otherwise, but are taken as open shells only where all four functionals prefer that by 8 kJ/mol or more, since exact exchange favours it. Other singlet molecules are restricted and untested. r²SCAN has no exact exchange, and usually puts barriers too low. Spin–orbit coupling is left out, but for the levels of free O, OH and halogen atoms, which are from separate first-order PBE0 runs in our DFT code.", "CCSD(T)": "On restricted Hartree–Fock orbitals with a frozen core, in def2-TZVPP, plus MP2's change on going to def2-QZVPP. It isn't extrapolated to a complete basis. Transition metals' outer s and p shells, and the d shells of Ga to Br and In to I, are correlated in these valence bases with no counterpoise correction, which overbinds their saddles and complexes (by up to 26 kJ/mol, or 39%, in a few tests in MP2).", "thermal_terms": "Ideal gases at 1 bar, of rigid rotors with unscaled harmonic vibrations, each in one conformer. The entropy of modes under about 100 cm⁻¹ is damped by Grimme's formula. All the methods share these terms.", "rates": "Transition-state theory from the free reactants over each saddle, with Eckart's tunnelling. That is in series with their meeting, as hard spheres 5 Å across, and with the products' parting, by detailed balance with such a meeting (or for a single product, with its falling apart at kT/h). They're forward rates, in the limit of high pressure, with any complex in a steady state. An error of 10 kJ/mol changes one eightfold at 300 °C. The shared entropies' error can be tenfold too, and isn't in the spread."}, "known_errors": ["Against measurements on small molecules, ωB97M-V missed three of our five marks. Its reaction enthalpies are off by 7 kJ/mol on average (8%) in 27 cases with no transition metal, which passed, and by 20 (24%) in 14 with one, which missed. Its 16 rates of abstraction are off threefold on average, which passed. Its 12 other rates are off twentyfold, and their changes between like cases by 106%, which missed. The worst are its only two of transition metals: Ti(NMe2)4 with NH3 is ten million times too slow, for no known reason, and Fe(CO)4 with H2, which changes spin, 20,000 times too fast. Its 20 activation energies are off by 7 kJ/mol (42%), which missed. In that order CCSD(T), which lacks that Ti case, is off by 6%, 16%, elevenfold, eightfold and 21%. Four more cases have no calculated rate. Nearly all the rates are of silanes and germanes, and none is of Mo, W, Ru, Rh or Ir, nor of an exchange between centres, a silylation, an addition to an oxo or a transfer of O.", "In 47 random cases with a rate, most of them small, a separate search from other random starts gave one over ten times higher in 1 (2%), by 300,000 times, and over ten times lower in 2.", "DFT refines only the potential's lowest saddle for a stage, unless that fails. "], "molecules": {"BBr3": {"spin": "singlet", "reacting_bonds": ["B–Br 1.89 Å, order 1.38"], "charges_e": ["B +0.09"], "dipole_D": 0.0, "symmetry_number": 6}, "Al(CH3)3": {"spin": "singlet", "reacting_bonds": ["Al–C 1.96 Å, order 1.05"], "dipole_D": 0.01, "symmetry_number": 6}, "BBr2CH3": {"spin": "singlet", "reacting_bonds": ["B–C 1.55 Å, order 1.23"], "charges_e": ["B +0.14"], "dipole_D": 1.53, "symmetry_number": 2}, "Al(CH3)2Br": {"spin": "singlet", "reacting_bonds": ["Al–Br 2.27 Å, order 1.12"], "charges_e": ["Al +0.55"], "dipole_D": 2.3, "symmetry_number": 2}}, "reaction_enthalpy_at_298_K_kJ_mol": {"ωB97M-V": -125.5, "PW6B95-D3(BJ)": -123.4, "PBE0-D3(BJ)": -124.2, "r²SCAN-D4": -124.2, "CCSD(T)": -123.4, "range": "2.1 kJ/mol, 2% of their mean size", "signs": "agree"}, "of_which_zero_point_kJ_mol": 6.1, "reaction_entropy_at_298_K_J_mol_K": 13.9, "ωB97M-V_reaction_free_energy_at_1_bar_kJ_mol": {"100 °C": -130.7, "200 °C": -131.9, "300 °C": -133.1, "400 °C": -134.3}, "paths": [{"whole_spin": "singlet", "tries": 128, "path": "The lowest found. A lower one may exist.", "stages": [{"imaginary_mode_cm-1": "283i", "enthalpy_over_the_free_reactants_at_298_K_kJ_mol": {"ωB97M-V": 0.7, "PW6B95-D3(BJ)": -2.2, "PBE0-D3(BJ)": -4.5, "r²SCAN-D4": -1.1, "CCSD(T)": 2.1, "range": "6.6 kJ/mol, of values near zero", "signs": "differ"}, "of_which_zero_point_kJ_mol": 5.4, "entropy_at_298_K_J_mol_K": -175.6, "parting": ["B–Br 1.96 Å, order 1.09", "Al–C 2.00 Å, order 0.89"], "forming": ["B–C 2.55 Å, order 0.22", "Al–Br 2.63 Å, order 0.33"], "charge_on_the_first_reactants_atoms_e": 0.14, "structure_Å": "Br 0.00 0.00 0.00; B 0.18 -1.71 -0.82; Br -0.65 -3.24 -0.07; Br 1.82 -2.01 -1.86; Al 0.11 -1.10 -3.63; C 0.64 0.77 -3.75; H 0.01 1.31 -4.49; H 0.55 1.31 -2.79; H 1.69 0.88 -4.09; C 0.43 -2.39 -5.07; H 0.31 -3.43 -4.72; H 1.44 -2.29 -5.50; H -0.29 -2.24 -5.89; C -1.58 -1.52 -2.65; H -1.85 -2.58 -2.71; H -1.99 -1.09 -1.74; H -2.15 -1.01 -3.46"}], "lowest_complexes_found": [{"what": "the products' complex", "enthalpy_over_the_free_reactants_at_298_K_kJ_mol": {"ωB97M-V": -168.5, "PW6B95-D3(BJ)": -168.8, "PBE0-D3(BJ)": -175.3, "r²SCAN-D4": -165.9, "range": "9.4 kJ/mol, 6% of their mean size", "signs": "agree"}, "entropy_at_298_K_J_mol_K": -176.0, "parting": ["B–Br 2.13 Å, order 0.77", "Al–C 3.95 Å, order 0.00"], "forming": ["B–C 1.57 Å, order 1.30", "Al–Br 2.45 Å, order 0.62"], "other_bonds_between_the_two": ["B–H 2.24 Å, order 0.12", "Br–Al 2.46 Å, order 0.62"], "charge_on_the_first_reactants_atoms_e": -0.01}]}], "rates": {"°C": [100, 200, 300, 400], "log10_rate_constant_cm3_per_molecule_and_s": {"ωB97M-V": [-15.7, -15.5, -15.3, -15.1], "PW6B95-D3(BJ)": [-15.3, -15.1, -15.0, -14.9], "PBE0-D3(BJ)": [-15.0, -14.9, -14.8, -14.7], "r²SCAN-D4": [-15.4, -15.3, -15.1, -15.0], "CCSD(T)": [-15.9, -15.6, -15.4, -15.2], "range": [0.9, 0.7, 0.6, 0.5]}, "ωB97M-V_log10_chance_per_collision": [-6.1, -6.0, -5.8, -5.7], "ωB97M-V_limited_at_300_°C_by": "a saddle", "ωB97M-V_tunnelling_factor_at_the_highest_saddle": [1.0, 1.0, 1.0, 1.0]}, "doubts": ["Some of these results are doubtful; see the notes after them."], "notes_on_the_results": {"doubts": ["Its highest saddle lies below the free reactants in electronic energy, where transition-state theory overstates the rate. No barrier was sought on the way into the complex before it."]}, "run_times": ["search over shapes, conformers and spins, with the learned potential OrbMol-v2, 4 runs (4 to 13 atoms): 14 to 26 s each on 4 vCPUs (AMD EPYC, Intel Xeon).", "ωB97X-D3(BJ) relaxations and vibrations, and single points in four functionals, in PySCF, 2 runs (4 to 7 atoms): 130 to 142 s each on 8 vCPUs (AMD EPYC).", "ωB97X-D3(BJ) relaxations and vibrations, and single points in four functionals, in PySCF, 2 runs (10 to 13 atoms): 243 to 320 s each on 4 vCPUs (AMD EPYC).", "search for a reaction's path, with the learned potential OrbMol-v2, 2 runs (17 atoms): 393 to 403 s each on 16 vCPUs (AMD EPYC).", "ωB97X-D3(BJ) saddle search and vibrations, and single points in four functionals, in PySCF (17 atoms): 1,512 s on 8 vCPUs (Intel Xeon).", "ωB97X-D3(BJ) relaxation of a complex, its vibrations, and single points in four functionals, in PySCF (17 atoms): 2,068 s on 8 vCPUs (Intel Xeon).", "CCSD(T) in a triple-zeta basis, and MP2 in that and a quadruple-zeta one, in PySCF (17 atoms): 4,943 s on 32 vCPUs (AMD EPYC).", "CCSD(T) in a triple-zeta basis, and MP2 in that and a quadruple-zeta one, in PySCF, 4 runs (4 to 13 atoms): 186 to 398 s each on 8 vCPUs (AMD EPYC)."]}